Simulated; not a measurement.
{"property": "local vibrational modes of a defect", "host": "hexagonal La₂O₃", "formula": "La2O3", "defect": "Al on a site of La paired with Al on a site of La", "symbol": "Al_La–Al_La", "charge": "0", "space_group_of_the_host": "P-3m1", "series": ["Local modes of Al on a site of La paired with another defect, in hexagonal La₂O₃", "Local modes of Al_La–Al_La in hexagonal La₂O₃, by charge", "Local modes of Al_La–Al_La(0) across hosts"], "method": "Every value is calculated by DFT, and not measured, in the plane-wave PAW program VASP 6.6.1, and is in the meta-GGA r²SCAN unless it's under another method's name. The cell has 70 sites, on the lattice of r²SCAN in our DFT code, with one mean-value k-point, a cutoff of 500 eV and the PAW files Al, La_GW and O_GW_new. Each run began with a rough one in PBEsol. The form and spin that it starts from were the lowest at this charge in HSE06, in a search of many sites, shapes and spins in our DFT code, on an earlier build, in which this charge is stable for some Fermi levels. That leaves out states whose carrier spreads into the host's bands. Such a search misses a lower form in about 4% of cases. r²SCAN relaxed that start, and moved each light atom (Al#2 and Al#1) by ±0.02 Å along three axes. The other force constants began as the perfect supercell's in r²SCAN, with guessed springs for new bonds. Those that a local mode needs were then calculated, by further moves along it, until at least 95% of it lay along calculated moves. That analysis is by our own code. To compare methods, the screened hybrid HSE06 and the GGAs PBEsol and RPBE were each set to relax the defect in that cell, and to move it there along the highest of those modes, up to three (only the highest of a degenerate set), allowing for a small change in their shape. All keep that one lattice. Each method's own would change its values. There is no dispersion term, spin–orbit coupling, temperature or zero-point expansion of the lattice.", "lab_check": "For modes of heavier atoms, r²SCAN passed a check against 45 measured lines in semiconductors, with none in an oxide. It found no mode for one. Its harmonic values of the rest were 2.0% off on average and 9% at worst, and its changes between defects in one host were 8% off, with the right sign in 269 of the 270 that were over 3%. HSE06 was about 2% off, and PBEsol and RPBE 3 to 4% too low. Over both H and heavier atoms, 45 isotope shifts were 4.6% off. Most of the measured lines were read in abstracts, reviews and tables, and no mode in a gap of the host's bands was among them.", "known_error": "In 95 defects in oxides, nitrides and other crystals with wide gaps, a cell of about twice this size changed local modes by 0.5% on average and 2.6% at most, but for one that relaxed otherwise. A 2×2×2 k-mesh changed those of about 120 defects by 0.2% on average and 3% at most. Harder PAW files at 950 eV changed 115 defects' modes by 0.5% on average and 7% at most. Moving every atom changed three defects' by at most 0.2%. A mode near a band's edge can count as local in one cell and not in another, and one can be missed if it's weakly localised, above all in a gap, or if it lies mostly on a displaced neighbour. Under 1,000 cm⁻¹ HSE06's values, which come from its forces, are now and then rough. ", "definitions": "A local mode here lies outside the perfect crystal's phonon bands (over 1% above their top, or in a gap and 2.5% clear of them), and has at least 30% of its kinetic energy on the light atoms and their neighbours. The defect's other atoms may have modes of their own, which are given apart, and only where they were calculated and lie over 2% above the bands. The point group is that of the atoms within about 3 Å of the defect, to 0.05 Å. Modes that it makes degenerate are given as one, at their mean, since the cell's shape and its k-points can split them, and can lower the point group too. Wavenumbers are harmonic unless they're called anharmonic, and are for each element's commonest isotope. Whether a mode shows in infrared absorption or Raman scattering isn't calculated. A light atom's force constants and own wavenumbers are with every other atom held, along its three principal axes, and aren't lines of a spectrum. Its quartiles are those of the wavenumbers among which its kinetic energy along that axis is shared once all atoms move. Inside the host's bands these are rough, since they rest mostly on the perfect crystal's force constants, and are no sharp lines. A small v is a vacancy.", "structure_in_r²SCAN": {"shape": "One Al lies 0.82 Å from a 7-fold site of La, with 4 O at 1.77 to 1.86 Å and 1 Al at 2.66 Å. One Al lies 0.81 Å from a 7-fold site of La, with 4 O at 1.77 to 1.86 Å and 1 Al at 2.66 Å. Those two atoms are 2.66 Å apart.", "point_group": "Ci, but within 0.15 Å of C2h", "atoms_Å": {"Al#1": "0.000 0.000 0.000", "Al#2": "-1.898 1.137 -1.481", "O#3": "-3.439 0.290 -1.649", "O#4": "1.541 0.846 0.168", "O#5": "-1.901 2.903 -1.623", "O#6": "0.001 -1.767 0.142", "O#7": "-1.532 0.904 0.332", "O#8": "-0.366 0.232 -1.813"}, "largest_force_left_eV/Å": 0.005}, "electrons_in_r²SCAN": {"net_spin_μB": 0, "least_gap_within_one_spin_at_the_k_point_eV": 4.2, "energies_of_other_net_spins_above_it_unrelaxed_eV": {"2 μB": 4.22}}, "top_of_the_host's_phonon_bands_in_r²SCAN": "552 cm⁻¹, from the force constants of a perfect cell of 120 sites. Those lack the long-range field of the longest longitudinal optical waves, which may lie higher, or in a gap. Without that field a gap among the optical bands can also close, and a mode in it then isn't listed.", "local_modes": [{"r²SCAN_wavenumber_cm⁻¹": 730, "degeneracy": 1, "lies": "32% above the host's phonon bands", "shares_of_its_kinetic_energy": {"Al#2": 0.25, "Al#1": 0.22, "O#3": 0.17, "O#4": 0.14, "O#5": 0.09, "O#6": 0.09}, "moves_for_a_longest_of_1": {"Al#1": "0.48 0.71 0.01", "Al#2": "0.55 0.75 0.02", "O#3": "-0.85 -0.51 -0.11", "O#4": "-0.76 -0.46 -0.10", "O#5": "-0.03 -0.73 0.07", "O#6": "-0.03 -0.71 0.06", "O#7": "-0.07 -0.10 0.02", "O#8": "-0.08 -0.09 0.02"}, "changes_of_bonds_with_those_moves": {"Al#2–O#3": 1.84, "Al#2–O#5": -1.48, "Al#2–O#8": -0.11, "Al#1–O#4": -1.65, "Al#1–O#6": 1.42}, "direction_of_Al#2's_move": "89° from the c axis", "by_method_cm⁻¹": {"r²SCAN": 730, "HSE06": 731, "PBEsol": 700, "RPBE": 707}, "methods'_range_as_%_of_their_mean": 4.3}, {"r²SCAN_wavenumber_cm⁻¹": 728, "degeneracy": 1, "lies": "32% above the host's phonon bands", "shares_of_its_kinetic_energy": {"O#4": 0.29, "O#3": 0.26, "Al#1": 0.22, "Al#2": 0.19}, "moves_for_a_longest_of_1": {"Al#1": "-0.62 -0.24 -0.11", "Al#2": "0.58 0.19 0.11", "O#3": "-0.82 -0.43 -0.14", "O#4": "0.88 0.46 0.15", "O#6": "0.04 0.05 0.02", "O#7": "0.12 -0.05 0.00", "O#8": "-0.11 0.06 0.00"}, "changes_of_bonds_with_those_moves": {"Al#2–O#3": 1.54, "Al#2–O#5": -0.18, "Al#2–O#8": -0.5, "Al#2–O#7": -0.16, "Al#1–Al#2": -0.79, "Al#1–O#4": 1.66, "Al#1–O#6": -0.28, "Al#1–O#7": -0.51, "Al#1–O#8": -0.16}, "direction_of_Al#1's_move": "81° from the c axis", "by_method_cm⁻¹": {"r²SCAN": 728, "HSE06": 730, "PBEsol": 698, "RPBE": 705}, "methods'_range_as_%_of_their_mean": 4.4}, {"r²SCAN_wavenumber_cm⁻¹": 715, "degeneracy": 1, "lies": "30% above the host's phonon bands", "shares_of_its_kinetic_energy": {"O#5": 0.27, "O#6": 0.26, "Al#2": 0.21, "Al#1": 0.21}, "moves_for_a_longest_of_1": {"Al#1": "-0.17 0.65 -0.12", "Al#2": "0.18 -0.65 0.11", "O#3": "-0.07 0.01 -0.04", "O#4": "0.05 -0.01 0.04", "O#5": "-0.04 0.99 -0.14", "O#6": "0.04 -0.98 0.15", "O#7": "0.16 -0.11 -0.03", "O#8": "-0.17 0.11 0.03"}, "changes_of_bonds_with_those_moves": {"Al#2–O#5": 1.66, "Al#2–O#8": -0.66, "Al#2–O#7": -0.21, "Al#1–Al#2": -0.94, "Al#1–O#4": -0.12, "Al#1–O#6": 1.65, "Al#1–O#7": -0.64, "Al#1–O#8": -0.21}, "direction_of_Al#2's_move": "80° from the c axis", "by_method_cm⁻¹": {"r²SCAN": 715, "HSE06": 714, "PBEsol": 683, "RPBE": 691}, "methods'_range_as_%_of_their_mean": 4.5}, {"r²SCAN_wavenumber_cm⁻¹": 686, "degeneracy": 1, "lies": "24% above the host's phonon bands", "shares_of_its_kinetic_energy": {"Al#1": 0.23, "Al#2": 0.23, "O#7": 0.15, "O#8": 0.14, "O#6": 0.06, "O#5": 0.06, "O#3": 0.04, "O#4": 0.04}, "moves_for_a_longest_of_1": {"Al#1": "0.77 -0.56 -0.18", "Al#2": "0.77 -0.54 -0.19", "O#3": "-0.46 -0.17 0.05", "O#4": "-0.45 -0.17 0.05", "O#5": "-0.08 0.62 0.05", "O#6": "-0.08 0.64 0.05", "O#7": "-0.83 0.51 0.25", "O#8": "-0.82 0.50 0.25"}, "changes_of_bonds_with_those_moves": {"Al#2–O#3": 0.87, "Al#2–O#5": 1.14, "Al#2–O#8": -1.95, "Al#1–O#4": -0.86, "Al#1–O#6": -1.18, "Al#1–O#7": 1.97}, "direction_of_Al#1's_move": "79° from the c axis"}, {"r²SCAN_wavenumber_cm⁻¹": 670, "degeneracy": 1, "lies": "21% above the host's phonon bands", "motion": "It's mostly a motion of other atoms, with under a tenth of its kinetic energy on Al#2 and Al#1.", "shares_of_its_kinetic_energy": {"O#8": 0.44, "O#7": 0.44, "O#5": 0.03, "O#6": 0.03, "O#3": 0.02, "O#4": 0.02}, "moves_for_a_longest_of_1": {"Al#1": "0.12 -0.05 0.00", "Al#2": "-0.12 0.05 0.00", "O#3": "-0.20 -0.08 -0.01", "O#4": "0.20 0.08 0.01", "O#5": "-0.03 0.25 -0.01", "O#6": "0.03 -0.25 0.00", "O#7": "-0.63 0.37 0.68", "O#8": "0.64 -0.37 -0.68"}, "changes_of_bonds_with_those_moves": {"Al#2–O#3": 0.13, "Al#2–O#5": 0.2, "Al#2–O#8": 0.97, "Al#2–O#7": 0.51, "Al#1–Al#2": 0.21, "Al#1–O#4": 0.13, "Al#1–O#6": 0.2, "Al#1–O#7": 0.97, "Al#1–O#8": 0.51}}, {"r²SCAN_wavenumber_cm⁻¹": 645, "degeneracy": 1, "lies": "17% above the host's phonon bands", "motion": "It's mostly a motion of other atoms, with under a tenth of its kinetic energy on Al#2 and Al#1.", "shares_of_its_kinetic_energy": {"O#6": 0.18, "O#5": 0.17, "O#7": 0.17, "O#8": 0.17, "O#4": 0.14, "O#3": 0.14}, "moves_for_a_longest_of_1": {"Al#1": "0.11 0.02 -0.03", "Al#2": "0.11 0.01 -0.03", "O#3": "0.74 0.47 0.15", "O#4": "0.75 0.47 0.16", "O#5": "-0.05 -0.98 0.15", "O#6": "-0.05 -0.99 0.15", "O#7": "-0.82 0.47 -0.29", "O#8": "-0.82 0.47 -0.29"}, "changes_of_bonds_with_those_moves": {"Al#2–O#3": -0.79, "Al#2–O#5": -1.0, "Al#2–O#8": -0.97, "Al#2–O#7": -0.5, "Al#1–O#4": 0.79, "Al#1–O#6": 1.01, "Al#1–O#7": 0.97, "Al#1–O#8": 0.5}}, {"r²SCAN_wavenumber_cm⁻¹": 580, "degeneracy": 1, "lies": "5% above the host's phonon bands, but so near them that the longest longitudinal optical waves, which the cell lacks, may reach it", "shares_of_its_kinetic_energy": {"O#7": 0.17, "O#8": 0.17, "Al#1": 0.17, "Al#2": 0.17}, "moves_for_a_longest_of_1": {"Al#1": "0.09 -0.09 0.75", "Al#2": "0.09 -0.09 0.74", "O#3": "-0.11 -0.10 -0.25", "O#4": "-0.12 -0.09 -0.24", "O#5": "0.06 0.19 -0.25", "O#6": "0.06 0.18 -0.25", "O#7": "-0.19 0.12 -0.97", "O#8": "-0.19 0.12 -0.97"}, "changes_of_bonds_with_those_moves": {"Al#2–O#3": 0.28, "Al#2–O#5": 0.35, "Al#2–O#7": -1.75, "Al#1–O#4": -0.28, "Al#1–O#6": -0.35, "Al#1–O#8": 1.75}}], "light_atoms_in_r²SCAN": [{"atom": "Al#2", "neighbours_Å": {"O#3": 1.766, "O#5": 1.772, "O#8": 1.81, "O#7": 1.864, "Al#1": 2.663}, "principal_axes": [{"axis": "-0.66 -0.75 -0.04", "force_constant_eV/Å²": 28.8, "own_wavenumber_cm⁻¹": 539, "quartiles_cm⁻¹": [280, 450, 730]}, {"axis": "-0.75 0.66 -0.10", "force_constant_eV/Å²": 27.6, "own_wavenumber_cm⁻¹": 527, "quartiles_cm⁻¹": [300, 470, 690]}, {"axis": "-0.10 0.04 0.99", "force_constant_eV/Å²": 16.3, "own_wavenumber_cm⁻¹": 405, "quartiles_cm⁻¹": [260, 370, 510]}]}, {"atom": "Al#1", "neighbours_Å": {"O#4": 1.766, "O#6": 1.772, "O#7": 1.81, "O#8": 1.864, "Al#2": 2.663}, "principal_axes": [{"axis": "-0.67 -0.74 -0.04", "force_constant_eV/Å²": 28.8, "own_wavenumber_cm⁻¹": 539, "quartiles_cm⁻¹": [280, 450, 730]}, {"axis": "-0.74 0.67 -0.10", "force_constant_eV/Å²": 27.5, "own_wavenumber_cm⁻¹": 527, "quartiles_cm⁻¹": [300, 470, 690]}, {"axis": "-0.10 0.04 0.99", "force_constant_eV/Å²": 16.3, "own_wavenumber_cm⁻¹": 405, "quartiles_cm⁻¹": [260, 370, 510]}]}], "bonds_by_method_Å": {"mean from Al#2 to O#3, O#5 and O#8": {"r²SCAN": 1.783, "HSE06": 1.782, "PBEsol": 1.796, "RPBE": 1.795}, "mean from Al#1 to O#4, O#6 and O#7": {"r²SCAN": 1.783, "HSE06": 1.782, "PBEsol": 1.796, "RPBE": 1.795}}, "host_crystal": {"primitive_cell_Å": ["3.9352 0.0000 0.0000", "-1.9676 3.4080 0.0000", "0.0000 0.0000 6.1270"], "supercell_matrices": {"70 sites": [[2, -1, 0], [-1, -3, -1], [1, 3, -1]]}}, "run_times": ["r²SCAN relaxation, force constants and local modes, in VASP, in the small cell (70 atoms): 13,733 s on 16 vCPUs (AMD EPYC).", "HSE06 relaxation and displacements, in VASP, in the small cell (70 atoms): 7,440 s on 32 vCPUs (Intel Xeon).", "PBEsol relaxation and displacements, in VASP, in the small cell, begun again by direct minimisation as density mixing had failed (70 atoms): 3,940 s on 16 vCPUs (Intel Xeon).", "RPBE relaxation and displacements, in VASP, in the small cell, begun again by direct minimisation as density mixing had failed (70 atoms): 2,672 s on 16 vCPUs (AMD EPYC).", "r²SCAN single point at another spin, in VASP, in the small cell (70 atoms): 467 s on 16 vCPUs (Intel Xeon)."]}